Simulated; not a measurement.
{"series": "Adsorption of the metal carbonyls on Si(111), with one H on each top Si atom", "what_changes": "the metal", "about": "These values are gathered from the members' own records, and the series may have further members that aren't given here. A pair of members is compared in the methods that have both. The methods disagree on it if two put it in opposite orders, each by more than any stated margin, and it's otherwise too close to tell if one is within that margin. Signs are counted likewise. A percentage is null where the mean size is within the margin. Agreement between methods doesn't show that they're right.", "quantities": [{"quantity": "adsorption energy, in eV", "methods_and_checks": ["Plane-wave PAW DFT, with one adsorbate in a periodic slab's cell. A learned potential proposed the poses, r²SCAN+rVV10 relaxed the best, and the other functionals took its lowest structure, which they relaxed again on metals and left as it was elsewhere, so another form may be lower in them. Each value is for the lowest structure found in which the adsorbate stays whole, counted from the clean slab and the free adsorbate, and is negative for binding. A member that reacted in every start, or in effect in its lowest structure, is missing. Reactions weren't searched for and no barrier was calculated, so a member with no remark on a lower product may be only metastable too. Members can also differ in their cell, as each one's coverage shows, and unlike surfaces in their slab's thickness and in how fully they're ended."], "members": [{"member": "Cr(CO)6", "note": "0.9 per nm²; no bond to the surface; its class is unchecked against measurements", "r²SCAN+rVV10": -0.27, "rev-vdW-DF2": -0.27, "RPBE-D3": -0.31, "HSE06-D3": -0.4, "ωB97M-V": -0.34}, {"member": "Mo(CO)6", "note": "0.9 per nm²; no bond to the surface; its class is unchecked against measurements", "r²SCAN+rVV10": -0.28, "rev-vdW-DF2": -0.28, "RPBE-D3": -0.32, "HSE06-D3": -0.42, "ωB97M-V": -0.35}, {"member": "W(CO)6", "note": "0.9 per nm²; no bond to the surface; its class is unchecked against measurements", "r²SCAN+rVV10": -0.29, "rev-vdW-DF2": -0.28, "RPBE-D3": -0.33, "HSE06-D3": -0.43, "ωB97M-V": -0.35}], "agreement": {"margin": 0.05, "all methods": {"on_each_member's_sign": {"agree": 3, "disagree": 0}, "on_each_pair's_order": {"agree": 0, "disagree": 0, "too_close_to_tell": 3}}, "rev-vdW-DF2 against r²SCAN+rVV10": {"on_each_member's_sign": {"agree": 3, "disagree": 0}, "on_each_pair's_order": {"agree": 0, "disagree": 0, "too_close_to_tell": 3}, "mean_difference": 0.00333, "mean_absolute_difference_as_percent_of_the_mean_size": 1.2, "mean_absolute_difference_in_changes_between_members_as_percent_of_their_mean_size": null}, "RPBE-D3 against r²SCAN+rVV10": {"on_each_member's_sign": {"agree": 3, "disagree": 0}, "on_each_pair's_order": {"agree": 0, "disagree": 0, "too_close_to_tell": 3}, "mean_difference": -0.04, "mean_absolute_difference_as_percent_of_the_mean_size": 14.3, "mean_absolute_difference_in_changes_between_members_as_percent_of_their_mean_size": null}, "HSE06-D3 against r²SCAN+rVV10": {"on_each_member's_sign": {"agree": 3, "disagree": 0}, "on_each_pair's_order": {"agree": 0, "disagree": 0, "too_close_to_tell": 3}, "mean_difference": -0.137, "mean_absolute_difference_as_percent_of_the_mean_size": 48.8, "mean_absolute_difference_in_changes_between_members_as_percent_of_their_mean_size": null}, "ωB97M-V against r²SCAN+rVV10": {"on_each_member's_sign": {"agree": 3, "disagree": 0}, "on_each_pair's_order": {"agree": 0, "disagree": 0, "too_close_to_tell": 3}, "mean_difference": -0.0667, "mean_absolute_difference_as_percent_of_the_mean_size": 23.8, "mean_absolute_difference_in_changes_between_members_as_percent_of_their_mean_size": null}}}]}